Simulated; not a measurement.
{"formula": "Bi7Nb3O18", "space_group": "P1", "property": "surface energy and band edges", "of": {"face": "(0 1 0)", "terminations": ["BiO, with BiO at 0.28 Å, BiO at 0.55 Å and 2 O at 0.72 Å beneath it as cut", "O, with O at 0.11 Å and NbO at 0.29 Å beneath it as cut"]}, "method": {"name": "r²SCAN on a slab", "program": "dft"}, "notes": ["The cut breaks 12.6 Bi–O (2.16 to 2.61 Å) and 2.7 Nb–O (1.96 to 2.05 Å) bonds per nm², for the two new faces together.", "The slab's two sides differ, so its energy and stress are their means, and any pair of numbers is in the order of the terminations.", "The slab is bare and stoichiometric. A learned potential (PET-OMat) chose its cut.", "The values leave out spin–orbit coupling."], "caution": "Some of these results are doubtful; see the notes after them.", "structure": {"cell": {"a": 6.668, "b": 7.623, "c": 16.656, "alpha": 103.24, "beta": 94.14, "gamma": 89.88}, "sites": [["Bi", "1a", 0, 0, 0], ["Bi", "1a", 0.0015, 0.4763, 0.9748], ["Bi", "1a", 0.1232, 0.5371, 0.6171], ["Bi", "1a", 0.1406, 0.034, 0.585], ["Bi", "1a", 0.2925, 0.9032, 0.7952], ["Bi", "1a", 0.3558, 0.3866, 0.7932], ["Bi", "1a", 0.4653, 0.7543, 0.0148], ["Bi", "1a", 0.4717, 0.2506, 0.0156], ["Bi", "1a", 0.6207, 0.8027, 0.6151], ["Bi", "1a", 0.6341, 0.2884, 0.5858], ["Bi", "1a", 0.6558, 0.0942, 0.1995], ["Bi", "1a", 0.7116, 0.5876, 0.1878], ["Bi", "1a", 0.9094, 0.7052, 0.4107], ["Bi", "1a", 0.9807, 0.2176, 0.4032], ["Nb", "1a", 0.1827, 0.8373, 0.1869], ["Nb", "1a", 0.1871, 0.3336, 0.1899], ["Nb", "1a", 0.4289, 0.4612, 0.4153], ["Nb", "1a", 0.4283, 0.9552, 0.409], ["Nb", "1a", 0.828, 0.6408, 0.7931], ["Nb", "1a", 0.832, 0.1337, 0.7889], ["O", "1a", 0.1171, 0.5028, 0.4337], ["O", "1a", 0.1224, 0.9274, 0.4429], ["O", "1a", 0.1278, 0.5774, 0.7581], ["O", "1a", 0.1327, 0.1736, 0.7752], ["O", "1a", 0.1322, 0.5953, 0.1989], ["O", "1a", 0.1592, 0.312, 0.0578], ["O", "1a", 0.1628, 0.7367, 0.0595], ["O", "1a", 0.2405, 0.0745, 0.1568], ["O", "1a", 0.2865, 0.8257, 0.6622], ["O", "1a", 0.3016, 0.9282, 0.2965], ["O", "1a", 0.3054, 0.9779, 0.9635], ["O", "1a", 0.3088, 0.3613, 0.2959], ["O", "1a", 0.3125, 0.4678, 0.9316], ["O", "1a", 0.3326, 0.3179, 0.644], ["O", "1a", 0.3511, 0.217, 0.4355], ["O", "1a", 0.4593, 0.9723, 0.5348], ["O", "1a", 0.4656, 0.6941, 0.39], ["O", "1a", 0.4696, 0.562, 0.5333], ["O", "1a", 0.4891, 0.3628, 0.1545], ["O", "1a", 0.4911, 0.7858, 0.1557], ["O", "1a", 0.5519, 0.0939, 0.8005], ["O", "1a", 0.5569, 0.6995, 0.7945], ["O", "1a", 0.6403, 0.0342, 0.0708], ["O", "1a", 0.6926, 1.0045, 0.3986], ["O", "1a", 0.6964, 0.3936, 0.3994], ["O", "1a", 0.7347, 0.5231, 0.0625], ["O", "1a", 0.7759, 0.1363, 0.6702], ["O", "1a", 0.7879, 0.5348, 0.6638], ["O", "1a", 0.8018, 0.4079, 0.8187], ["O", "1a", 0.8816, 0.7772, 0.5374], ["O", "1a", 0.8963, 0.8797, 0.7609], ["O", "1a", 0.9068, 0.1592, 0.9102], ["O", "1a", 0.9094, 0.8968, 0.1963], ["O", "1a", 0.9101, 0.2941, 0.2004], ["O", "1a", 0.9254, 0.7499, 0.9043], ["O", "1a", 0.9693, 0.2602, 0.5312]], "relaxed_in": "r²SCAN", "starting_structure": "a guess, made by putting other elements into another crystal's structure, and relaxing or resizing it with learned potentials", "slab": {"atoms": 168, "thickness_A": 22.3, "surface_cell": {"a": 6.67, "b": 16.66, "gamma": 85.9}}}, "values": {"mean_surface_energy_J_per_m2": null, "ionisation_energy_eV": null, "electron_affinity_eV": null}, "ground_state": {"method": "r²SCAN", "program": "dft", "energy_above_hull_meV_per_atom": 1, "magnetic_order": "none"}, "notes_on_the_results": {"notes": ["As cut, the slab has an electric field inside, from a polar cut or from charge that passes between its sides, and it wasn't relaxed. Another termination of this face needn't have one. Such a field tilts a slab's levels, and makes its energy depend on its thickness. So its figures are unreliable, and none is given as a value.", "The remaining notes are on the crystal's structure and ground state.", "Without spin–orbit coupling, a wide gap in r²SCAN of an oxide of Bi is typically within about 10% of the measured edge of absorption."], "on_the_method": {"known_error": "None applies, since it gives no value."}}, "run_times": {"this_property": ["The learned potential PET-OMat, first guess at the structure, which DFT may not use (56 atoms): 18 s on 4 vCPUs (AMD EPYC).", "The learned potential PET-OMat, screening and relaxations of candidate slabs, 6 runs: from 4.0 min (at most 128 atoms, 1 face) to 20 min (at most 128 atoms, 9 faces) on 16 vCPUs (AMD EPYC), summing to 48 min.", "r²SCAN single point, 35 runs: from 36 s (56 atoms, 18 k-points) to 27 min (168 atoms, 36 k-points, cell with vacuum) on 16 vCPUs, summing to 4.8 h.", "r²SCAN relaxation in a fixed cell, 4 runs (3 k-points, cell with vacuum): from 76 s (112 atoms, 9 steps) to 3.4 min (168 atoms, 9 steps) on 16 vCPUs, summing to 9.6 min.", "r²SCAN single point with band energies, 4 runs: from 18 s (56 atoms, 9 k-points, bands at 1 k-point) to 13 min (168 atoms, 6 k-points, bands at 17 k-points, cell with vacuum) on 16 vCPUs, summing to 19 min.", "HSE06 single point with band energies (56 atoms, 12 k-points, bands at 2 k-points): 2.3 min on 32 vCPUs (Intel Xeon).", "HSE06 single point (112 atoms, 2 k-points, cell with vacuum): 4.9 min on 16 vCPUs (Intel Xeon).", "Together these used 100 vCPU-hours.", "These runs were for 10 cuts of its faces together."]}}